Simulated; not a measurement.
{"material": "P2/c YTaO₄(11-1) on P6₃mc CdS(11-20)", "family": "junctions of semiconductors and insulators", "design": {"substrate": "CdS", "film": "YTaO4", "fit": 1}, "method": "One abrupt interface between two stoichiometric slabs in vacuum, at 0 K, with the film strained to the substrate. Indices are on the axes of each space group's standard setting. Each crystal was relaxed beforehand in r²SCAN+rVV10 in VASP. The learned potential PET-MAD ranked its faces and endings, and with D3 chose the arrangement, and but for magnetic metals and some other magnets set the film's thinning and inner displacements and each slab's far face, which DFT holds as they are. r²SCAN+rVV10 in our DFT code (PAW, 480 eV, dipole correction) relaxed up to 6 Å on each side of the interface, and the same atoms of each slab alone, for up to three pairs of endings. The values are those of the pair with the highest work of separation less the cost of its two cuts, which is the potential's less what the bare slabs gain in DFT. Band edges are those of the unstrained bulk crystals in HSE06, plus any spin–orbit shift from r²SCAN in VASP, lined up by the atoms' potentials in each slab's middle, and followed to the interface along any field there.", "check_against_measurements": {"summary": "The valence offsets were compared with published measurements on 103 pairs, whatever face was measured, and the conduction offsets on 40, many of them derived from measured gaps. They were 0.91 and 0.93 eV off (root mean square). Half of the valence offsets were within 0.38 eV, but 19 missed by over 1 eV, and the worst by 3.9 eV. Sorted afterwards, those with a face that is said to be made neutral by a partly filled plane, or with a warning of a field, did no better than predicting no change, and those with a gap of over 6 eV were about 1.2 eV off. The work and the dipole are unchecked. About a fifth of the library was added after this comparison: most of its magnets, ordered alloys and semimetals, every crystal of over 24 atoms, and those with Pr, Nd or a noble gas.", "properties": {"valence offset": {"bar": "missed, with a mean error in a change of 0.92 eV, against a bar of 0.35 and 1.76 for predicting no change", "least_change_taken_as_resolved": "0.95 eV"}, "conduction offset": {"bar": "missed, with a mean error in a change of 0.70 eV, against a bar of 0.35 and 1.42 for predicting no change", "least_change_taken_as_resolved": "0.95 eV"}}}, "warnings": ["Nothing tests how far the two crystals would react in time, or whether this interface could be grown. Other faces, endings or oxygen contents can give very different values."], "caution": "Some of these results are doubtful; see the notes after them.", "substrate": {"formula": "CdS", "space_group": "P6_3mc", "lattice_lengths_A": [4.149, 4.149, 6.761], "face": "(11-20)", "cells_in_the_ending": 1, "outer_planes_before_relaxing": "Cd₂S₂, Cd₂S₂ at 2.1 Å", "on_the_relaxed_bare_face": "each element's outermost atom lies at a depth of 0.0 Å for S and 0.6 Å for Cd", "hse06_gap_eV": 2.19, "r2scan_rvv10_gap_without_spin_orbit_coupling_eV": 1.59, "spin_orbit_coupling_included": true, "bare_ionisation_energy_eV": 6.67, "bare_electron_affinity_eV": 4.48}, "film": {"formula": "YTaO4", "space_group": "P2/c", "lattice_lengths_A": [5.108, 5.432, 5.293], "face": "(11-1)", "cells_in_the_ending": 1, "outer_planes_before_relaxing": "O₃, Y₂TaO at 1.0 Å, TaO at 1.3 Å, O₃ at 2.0 Å", "on_the_relaxed_bare_face": "each element's outermost atom lies at a depth of 0.0 Å for O, 1.2 Å for Y and 1.2 Å for Ta", "note": "The lattice lengths are the unstrained crystal's, and the bare levels the strained film's.", "hse06_gap_eV": 5.63, "r2scan_rvv10_gap_without_spin_orbit_coupling_eV": 4.56, "spin_orbit_coupling_included": true, "bare_ionisation_energy_eV": 8.25, "bare_electron_affinity_eV": 2.61}, "fit": "2 cells of YTaO₄(11-1) on 2 of CdS(11-20), with [101] along [1-100], in 97.2 Å² and 216 atoms; the film is strained by +4.2% and +0.9% in the plane and −2.2% along its normal", "values": {"valence_offset_eV": -1.71, "conduction_offset_eV": 1.73, "work_of_separation_J_per_m2": 0.7, "shortest_distance_across_A": 2.24, "interface_dipole_eV": -0.14, "alignment": "straddling (type I), with the lower conduction edge in CdS and the higher valence edge in CdS"}, "standard_errors": {}, "definitions": {"valence_offset_eV": "The film's valence edge less the substrate's.", "conduction_offset_eV": "The film's conduction edge less the substrate's.", "work_of_separation_J_per_m2": "The energy to part the interface into two relaxed slabs, with the film still strained.", "shortest_distance_across_A": "The shortest distance between an atom of the substrate and one of the film.", "interface_dipole_eV": "How far joining raises the film's levels against the substrate's, from where a common vacuum level puts them."}, "search": ["the learned potential PET-MAD, with D3's dispersion, relaxed 32 placings, and has a work of separation of 0.69 J/m² for this one", "CdS ends, before relaxing and in one cell of its face, in Cd₂S₂, Cd₂S₂ at 2.1 Å", "YTaO₄ ends, before relaxing and in one cell of its face, in O₃, Y₂TaO at 1.0 Å, TaO at 1.3 Å, O₃ at 2.0 Å"], "other_endings": [], "bonding": "shortest distance across 2.24 Å (O–Cd, the film's atom first); contacts within 1.17 times their covalent radii and 0.7 Å of both atoms' shortest: O–Cd 4.1 per nm² at 2.24–2.37 Å, Ta–S 2.1 per nm² at 2.65–3.00 Å, Y–S 2.1 per nm² at 2.85–2.91 Å", "structure": {"cell_A": [[0.0, 7.187, 0.0], [-13.522, 0.0, 0.0], [0.0, 0.0, 50.4]], "symbols": "Cd Cd S S Cd Cd S S Cd Cd S S Cd Cd S S Cd Cd S S Cd Cd S S Cd Cd S S Cd Cd S S Cd Cd S S Cd Cd S S Cd Cd S S Cd Cd S S Cd Cd S S Cd Cd S S Cd Cd S S Cd Cd S S Cd Cd S S Cd Cd S S O O O O Ta Y Y Ta O O O O O O O O Ta Y Y Ta O O O O O O O O Ta Y Y Ta O O O O O O O O Ta Y Y Ta O O O O O O O O Ta Y Y Ta O O O O O O O O Ta Y Y Ta O O O O O O O O Ta Y Y Ta O O O O O O O O Ta Y Y Ta O O O O O O O O Ta Y Y Ta O O O O O O O O Ta Y Y Ta O O O O O O O O Ta Y Y Ta O O O O O O O O Ta Y Y Ta O O O O", "substrate_atoms": 72, "positions_from_the_learned_potential_A": [[-7.09, 4.38, 7.73], [-3.71, 2.8, 7.73], [-2.64, 4.92, 7.12], [-6.02, 2.27, 7.12], [-6.77, 1.17, 9.24], [-3.39, 6.02, 9.24], [-2.57, 1.24, 9.34], [-5.96, 5.95, 9.34], [-6.78, 4.77, 11.43], [-3.4, 2.42, 11.43], [-2.57, 4.81, 11.36], [-5.95, 2.37, 11.36], [-6.76, 1.2, 13.46], [-3.38, 5.99, 13.46], [-2.54, 1.2, 13.46], [-5.92, 5.99, 13.46], [-6.76, 4.79, 15.53], [-3.38, 2.4, 15.53], [-2.54, 4.79, 15.53], [-5.92, 2.4, 15.53], [-6.76, 1.2, 17.6], [-3.38, 5.99, 17.6], [-2.54, 1.2, 17.6], [-5.92, 5.99, 17.6], [-6.8, 4.75, 19.63], [-3.43, 2.46, 19.6], [-2.52, 4.81, 19.69], [-5.97, 2.36, 19.7], [-6.74, 1.05, 21.75], [-3.41, 6.0, 21.76], [-2.5, 1.14, 21.52], [-5.94, 5.83, 21.75], [-6.67, 4.22, 23.53], [-3.24, 2.41, 23.54], [-2.76, 4.84, 23.9], [-5.7, 1.98, 23.8], [-0.33, 4.38, 7.73], [-10.47, 2.8, 7.73], [-9.4, 4.92, 7.12], [-12.78, 2.27, 7.12], [-0.01, 1.17, 9.24], [-10.15, 6.02, 9.24], [-9.33, 1.24, 9.34], [-12.72, 5.95, 9.34], [-0.02, 4.77, 11.43], [-10.16, 2.42, 11.43], [-9.33, 4.81, 11.36], [-12.71, 2.37, 11.36], [-13.52, 1.2, 13.46], [-10.14, 5.99, 13.46], [-9.3, 1.2, 13.46], [-12.68, 5.99, 13.46], [-13.52, 4.79, 15.53], [-10.14, 2.4, 15.53], [-9.3, 4.79, 15.53], [-12.68, 2.4, 15.53], [-13.52, 1.2, 17.6], [-10.14, 5.99, 17.6], [-9.3, 1.2, 17.6], [-12.68, 5.99, 17.6], [-13.49, 4.86, 19.73], [-10.1, 2.44, 19.65], [-9.34, 4.86, 19.75], [-12.64, 2.48, 19.6], [-0.01, 1.33, 21.66], [-10.12, 6.1, 21.86], [-9.28, 1.29, 21.77], [-12.66, 6.15, 21.78], [-0.29, 5.03, 23.68], [-10.4, 2.82, 23.39], [-9.07, 4.94, 23.87], [-12.86, 2.72, 23.61], [-2.68, 1.17, 43.28], [-2.34, 5.37, 42.68], [-6.7, 0.29, 42.85], [-6.23, 3.23, 42.47], [-3.39, 7.18, 42.07], [-7.08, 5.38, 42.08], [-3.9, 3.62, 41.95], [-7.32, 1.75, 41.97], [-4.79, 5.72, 42.08], [-4.33, 1.4, 41.19], [-1.79, 0.02, 41.03], [-1.81, 3.32, 40.99], [-6.97, 1.56, 40.05], [-6.76, 5.3, 39.85], [-4.39, 3.82, 39.79], [-3.94, 6.62, 39.23], [-1.32, 3.33, 39.12], [-4.86, 1.61, 39.03], [-1.56, 6.93, 38.86], [-5.11, 5.25, 38.8], [-2.47, 1.93, 38.67], [-2.04, 4.78, 38.13], [-6.37, 6.91, 38.08], [-6.23, 3.37, 37.9], [-4.68, 5.07, 36.91], [-4.54, 1.53, 36.73], [-2.11, 0.06, 36.67], [-1.66, 2.91, 36.09], [-5.79, 3.25, 36.01], [-2.56, 5.07, 35.91], [-6.06, 6.87, 35.81], [-2.84, 1.49, 35.71], [-6.97, 1.84, 35.64], [-6.51, 4.69, 35.05], [-4.08, 3.22, 34.99], [-3.95, 6.87, 34.81], [-2.39, 1.38, 33.82], [-2.26, 5.03, 33.64], [-6.59, 7.15, 33.59], [-6.14, 2.82, 33.0], [-3.5, 6.75, 32.92], [-7.04, 4.97, 32.83], [-3.78, 3.18, 32.72], [-7.32, 1.4, 32.63], [-4.68, 5.34, 32.55], [-4.23, 1.0, 31.96], [-1.8, 6.72, 31.91], [-1.66, 3.18, 31.73], [-6.87, 1.28, 30.74], [-6.75, 4.89, 30.53], [-4.28, 3.45, 30.45], [-3.86, 6.35, 30.02], [-1.22, 3.04, 29.83], [-4.78, 1.29, 29.72], [-1.48, 6.64, 29.63], [-4.99, 4.95, 29.55], [-2.41, 1.65, 29.28], [-1.98, 4.48, 28.92], [-6.33, 6.62, 28.88], [-6.08, 3.03, 28.53], [-4.56, 5.08, 27.7], [-4.6, 0.94, 27.38], [-2.08, 6.82, 27.45], [-1.42, 2.69, 26.79], [-5.79, 2.77, 26.66], [-2.45, 4.69, 26.72], [-6.16, 6.47, 26.71], [-2.72, 1.27, 26.68], [-7.06, 1.37, 26.38], [-6.35, 4.35, 25.82], [-3.9, 2.98, 26.26], [-2.78, 0.75, 24.97], [-9.44, 4.76, 43.28], [-9.1, 1.78, 42.68], [-13.46, 3.88, 42.85], [-12.99, 6.83, 42.47], [-10.15, 3.59, 42.07], [-0.32, 1.79, 42.08], [-10.66, 0.03, 41.95], [-0.56, 5.34, 41.97], [-11.55, 2.12, 42.08], [-11.09, 4.99, 41.19], [-8.55, 3.62, 41.03], [-8.57, 6.91, 40.99], [-0.21, 5.16, 40.05], [-0.0, 1.71, 39.85], [-11.15, 0.22, 39.79], [-10.7, 3.03, 39.23], [-8.08, 6.92, 39.12], [-11.62, 5.2, 39.03], [-8.32, 3.34, 38.86], [-11.87, 1.65, 38.8], [-9.23, 5.53, 38.67], [-8.8, 1.19, 38.13], [-13.13, 3.32, 38.08], [-12.99, 6.96, 37.9], [-11.44, 1.48, 36.91], [-11.3, 5.12, 36.73], [-8.87, 3.66, 36.67], [-8.42, 6.5, 36.09], [-12.55, 6.85, 36.01], [-9.32, 1.47, 35.91], [-12.82, 3.27, 35.81], [-9.6, 5.09, 35.71], [-0.21, 5.43, 35.64], [-13.28, 1.09, 35.05], [-10.84, 6.82, 34.99], [-10.71, 3.27, 34.81], [-9.16, 4.97, 33.82], [-9.02, 1.43, 33.64], [-13.35, 3.56, 33.59], [-12.9, 6.41, 33.0], [-10.26, 3.16, 32.92], [-0.28, 1.38, 32.83], [-10.54, 6.77, 32.72], [-0.56, 4.99, 32.63], [-11.45, 1.74, 32.55], [-10.99, 4.59, 31.96], [-8.56, 3.13, 31.91], [-8.42, 6.77, 31.73], [-0.11, 4.88, 30.74], [-0.02, 1.31, 30.55], [-11.06, 7.04, 30.5], [-10.62, 2.71, 29.98], [-8.04, 6.62, 29.86], [-11.54, 4.87, 29.75], [-8.23, 3.08, 29.63], [-11.79, 1.32, 29.59], [-9.2, 5.21, 29.5], [-8.76, 0.88, 28.91], [-13.04, 3.02, 28.85], [-12.91, 6.55, 28.63], [-11.37, 1.21, 27.73], [-11.23, 4.65, 27.5], [-8.7, 3.39, 27.47], [-8.36, 6.08, 26.78], [-12.46, 6.5, 26.73], [-9.3, 1.1, 26.73], [-12.68, 2.81, 26.5], [-9.64, 4.64, 26.43], [-13.51, 5.04, 26.04], [-13.28, 0.72, 25.95], [-10.74, 6.53, 25.9], [-10.39, 2.89, 25.64]], "relaxed_positions_A": [[-7.09, 4.38, 7.73], [-3.71, 2.8, 7.73], [-2.64, 4.92, 7.12], [-6.02, 2.27, 7.12], [-6.77, 1.17, 9.24], [-3.39, 6.02, 9.24], [-2.57, 1.24, 9.34], [-5.96, 5.95, 9.34], [-6.78, 4.77, 11.43], [-3.4, 2.42, 11.43], [-2.57, 4.81, 11.36], [-5.95, 2.37, 11.36], [-6.76, 1.2, 13.46], [-3.38, 5.99, 13.46], [-2.54, 1.2, 13.46], [-5.92, 5.99, 13.46], [-6.76, 4.79, 15.53], [-3.38, 2.4, 15.53], [-2.54, 4.79, 15.53], [-5.92, 2.4, 15.53], [-6.76, 1.2, 17.6], [-3.38, 5.99, 17.6], [-2.54, 1.2, 17.6], [-5.92, 5.99, 17.6], [-6.8, 4.76, 19.63], [-3.43, 2.46, 19.59], [-2.52, 4.81, 19.69], [-5.96, 2.36, 19.69], [-6.74, 1.05, 21.73], [-3.42, 6.01, 21.76], [-2.5, 1.14, 21.51], [-5.94, 5.84, 21.75], [-6.68, 4.22, 23.54], [-3.24, 2.41, 23.52], [-2.79, 4.85, 23.92], [-5.7, 1.97, 23.79], [-0.33, 4.38, 7.73], [-10.47, 2.8, 7.73], [-9.4, 4.92, 7.12], [-12.78, 2.27, 7.12], [-0.01, 1.17, 9.24], [-10.15, 6.02, 9.24], [-9.33, 1.24, 9.34], [-12.72, 5.95, 9.34], [-0.02, 4.77, 11.43], [-10.16, 2.42, 11.43], [-9.33, 4.81, 11.36], [-12.71, 2.37, 11.36], [-13.52, 1.2, 13.46], [-10.14, 5.99, 13.46], [-9.3, 1.2, 13.46], [-12.68, 5.99, 13.46], [-13.52, 4.79, 15.53], [-10.14, 2.4, 15.53], [-9.3, 4.79, 15.53], [-12.68, 2.4, 15.53], [-13.52, 1.2, 17.6], [-10.14, 5.99, 17.6], [-9.3, 1.2, 17.6], [-12.68, 5.99, 17.6], [-13.5, 4.86, 19.73], [-10.1, 2.44, 19.65], [-9.34, 4.87, 19.75], [-12.63, 2.48, 19.6], [-0.0, 1.33, 21.66], [-10.13, 6.11, 21.86], [-9.28, 1.3, 21.78], [-12.66, 6.15, 21.78], [-0.32, 5.05, 23.7], [-10.43, 2.84, 23.39], [-9.07, 4.94, 23.87], [-12.88, 2.73, 23.62], [-2.67, 1.17, 43.29], [-2.34, 5.37, 42.68], [-6.7, 0.29, 42.85], [-6.23, 3.23, 42.48], [-3.39, 7.18, 42.07], [-7.08, 5.38, 42.09], [-3.89, 3.62, 41.95], [-7.32, 1.75, 41.97], [-4.78, 5.72, 42.08], [-4.33, 1.4, 41.19], [-1.78, 0.02, 41.03], [-1.81, 3.32, 40.99], [-6.97, 1.56, 40.05], [-6.76, 5.3, 39.86], [-4.39, 3.82, 39.79], [-3.93, 6.62, 39.24], [-1.32, 3.33, 39.12], [-4.85, 1.61, 39.03], [-1.56, 6.93, 38.86], [-5.11, 5.25, 38.8], [-2.47, 1.93, 38.67], [-2.03, 4.78, 38.14], [-6.36, 6.91, 38.08], [-6.23, 3.37, 37.9], [-4.68, 5.07, 36.91], [-4.54, 1.53, 36.73], [-2.11, 0.06, 36.68], [-1.66, 2.91, 36.09], [-5.79, 3.25, 36.01], [-2.56, 5.07, 35.92], [-6.06, 6.87, 35.81], [-2.84, 1.49, 35.72], [-6.97, 1.84, 35.64], [-6.51, 4.69, 35.05], [-4.08, 3.22, 35.0], [-3.94, 6.87, 34.82], [-2.39, 1.38, 33.83], [-2.26, 5.03, 33.65], [-6.59, 7.15, 33.59], [-6.13, 2.82, 33.0], [-3.5, 6.75, 32.93], [-7.04, 4.97, 32.83], [-3.78, 3.18, 32.73], [-7.31, 1.4, 32.63], [-4.68, 5.34, 32.55], [-4.23, 1.0, 31.97], [-1.8, 6.72, 31.91], [-1.66, 3.18, 31.73], [-6.87, 1.29, 30.74], [-6.75, 4.89, 30.54], [-4.28, 3.45, 30.45], [-3.86, 6.35, 30.04], [-1.22, 3.03, 29.83], [-4.78, 1.28, 29.72], [-1.49, 6.64, 29.63], [-4.99, 4.95, 29.56], [-2.4, 1.65, 29.28], [-1.99, 4.48, 28.94], [-6.32, 6.62, 28.88], [-6.08, 3.03, 28.55], [-4.56, 5.07, 27.71], [-4.6, 0.94, 27.38], [-2.09, 6.81, 27.45], [-1.41, 2.69, 26.8], [-5.78, 2.76, 26.68], [-2.44, 4.69, 26.74], [-6.14, 6.45, 26.71], [-2.71, 1.27, 26.68], [-7.05, 1.35, 26.38], [-6.35, 4.33, 25.82], [-3.9, 2.98, 26.28], [-2.77, 0.77, 24.97], [-9.44, 4.76, 43.29], [-9.1, 1.78, 42.68], [-13.46, 3.88, 42.85], [-12.99, 6.83, 42.48], [-10.15, 3.59, 42.07], [-0.32, 1.79, 42.09], [-10.66, 0.03, 41.95], [-0.56, 5.34, 41.97], [-11.54, 2.12, 42.08], [-11.09, 4.99, 41.19], [-8.54, 3.62, 41.03], [-8.57, 6.91, 40.99], [-0.21, 5.16, 40.05], [-0.0, 1.71, 39.86], [-11.15, 0.22, 39.79], [-10.7, 3.03, 39.24], [-8.08, 6.92, 39.12], [-11.61, 5.2, 39.03], [-8.32, 3.34, 38.86], [-11.87, 1.65, 38.8], [-9.23, 5.53, 38.67], [-8.8, 1.19, 38.14], [-13.12, 3.32, 38.08], [-12.99, 6.96, 37.9], [-11.44, 1.48, 36.91], [-11.3, 5.12, 36.73], [-8.87, 3.66, 36.68], [-8.42, 6.5, 36.09], [-12.55, 6.85, 36.01], [-9.32, 1.47, 35.92], [-12.82, 3.27, 35.81], [-9.6, 5.09, 35.72], [-0.2, 5.43, 35.64], [-13.27, 1.09, 35.05], [-10.84, 6.82, 35.0], [-10.7, 3.27, 34.82], [-9.15, 4.97, 33.83], [-9.02, 1.43, 33.65], [-13.35, 3.56, 33.59], [-12.89, 6.41, 33.0], [-10.26, 3.16, 32.93], [-0.28, 1.38, 32.83], [-10.54, 6.77, 32.73], [-0.55, 4.99, 32.63], [-11.44, 1.74, 32.55], [-10.99, 4.59, 31.97], [-8.56, 3.13, 31.91], [-8.42, 6.77, 31.73], [-0.11, 4.88, 30.74], [-0.02, 1.3, 30.55], [-11.06, 7.04, 30.51], [-10.61, 2.71, 29.98], [-8.03, 6.61, 29.86], [-11.54, 4.87, 29.76], [-8.23, 3.07, 29.64], [-11.79, 1.32, 29.59], [-9.19, 5.2, 29.5], [-8.77, 0.87, 28.91], [-13.04, 3.02, 28.86], [-12.91, 6.55, 28.64], [-11.37, 1.2, 27.73], [-11.23, 4.64, 27.51], [-8.7, 3.38, 27.47], [-8.36, 6.07, 26.79], [-12.46, 6.5, 26.74], [-9.3, 1.1, 26.73], [-12.67, 2.81, 26.51], [-9.64, 4.64, 26.44], [-13.51, 5.04, 26.05], [-13.27, 0.71, 25.94], [-10.74, 6.51, 25.91], [-10.4, 2.9, 25.64]], "largest_force_eV_per_A": 0.034}, "notes_on_the_results": {"warnings": ["The joined cell has rearranged, moving an atom of O in YTaO₄ by 1.8 Å, and another search could end elsewhere.", "The crystals have begun to react or mix, and the values include that. These atoms have lost at least half of their shortest bonds to their own crystal, and are bonded to the other: 1 O of YTaO₄ (from Y to Cd)."]}, "run_times": ["structure search with the learned potential PET-MAD and D3 (216 atoms): 633 s on 16 vCPUs (AMD EPYC).", "r²SCAN+rVV10 potentials and edges of a bulk crystal in our DFT code, 2 runs (4 to 12 atoms): 4 to 5 s each on 16 vCPUs (AMD EPYC, Intel Xeon).", "HSE06 band edges of a bulk crystal in our DFT code, 2 runs (4 to 12 atoms): 12 to 23 s each on 16 vCPUs (AMD EPYC, Intel Xeon).", "r²SCAN+rVV10 relaxation of a slab in our DFT code, 3 runs (72 to 216 atoms): 29 to 348 s each on 16 vCPUs (AMD EPYC, Intel Xeon).", "r²SCAN+rVV10 single point of a slab in our DFT code, 3 runs (72 to 216 atoms): 38 to 359 s each on 16 vCPUs (AMD EPYC, Intel Xeon)."]}